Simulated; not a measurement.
{"formula": "Fr2PbF8", "space_group": "C2/m", "property": "effective masses", "method": {"name": "r²SCAN without spin–orbit coupling or phonons, as the bare bands' conductivity masses, averaged over each edge's carriers at 300 K", "program": "The DFT code and BoltzTraP2 26.3.1"}, "notes": ["A carrier's mass is the harmonic mean over directions.", "The distance to the next band is the least at one k-point, among the states within 0.1 eV of the edge.", "A density-of-states mass gives the effective density of states at 300 K, and can lie under the conductivity mass where a band isn't parabolic.", "Spin–orbit coupling on its heavy atoms can change the masses markedly.", "Values are capped at 50 mₑ. A heavier mass is only rough, and the interpolation's noise can make it far too light.", "Coordinates of k are in the reciprocal axes of the conventional cell.", "The remaining notes are on the crystal's structure and ground state.", "Nearly all the compounds of Fr from which the hull is built are copies of like elements' compounds, so a missing competing phase is likelier than usual.", "The gap of a halide in r²SCAN is typically 25 to 35% too narrow, by our tests.", "With spin–orbit coupling a gap in r²SCAN is usually too narrow, so it needn't be nearer the real one than the gap without."], "caution": "Some of these results are doubtful; see the notes after them.", "values": {"electron_mass_mₑ": "over 50", "electron_masses_by_direction_mₑ": {"along c": "over 50", "along b": "over 50", "normal to the bc plane": "over 50"}, "electron_density_of_states_mass_mₑ": 32, "effective_density_of_conduction_states_at_300_K_per_cm3": 4.6e+21, "conduction_bottom_at": "zone-boundary point k = (1, 0, −0.5)", "distance_to_the_next_conduction_band_eV": 1.5, "hole_mass_mₑ": 10, "hole_masses_by_direction_mₑ": {"at 28° from the normal to the ab plane": 6.2, "along b": 9.1, "at 8° from [10−1]": 47}, "hole_density_of_states_mass_mₑ": 12, "effective_density_of_valence_states_at_300_K_per_cm3": 9.9e+20, "valence_top_at": "zone-boundary point k = (0.5, 0.5, −0.5)", "distance_to_the_next_valence_band_eV": 0.0}, "structure": {"cell": {"a": 13.338, "b": 7.744, "c": 7.398, "beta": 120.94}, "sites": [["Fr", "4i", 0.2137, 0, 0.7753], ["Pb", "2a", 0, 0, 0], ["F", "4i", 0.0444, 0, 0.3138], ["F", "4i", 0.4909, 0, 0.8983], ["F", "8j", 0.1275, 0.1837, 0.0587]], "relaxed_in": "r²SCAN", "starting_structure": "a guess, made by putting other elements into another crystal's structure, with its cell estimated from like compounds, by learned potentials and a fit to DFT's volumes"}, "ground_state": {"method": "r²SCAN", "program": "dft", "energy_above_hull_meV_per_atom": 61, "magnetic_order": "none"}, "notes_on_the_results": {"notes": ["The conduction band comes within 0.02 eV of its bottom at the zone-boundary point k = (0.5, 0.5, −0.5) too.", "Electrons, whose edge lies at the zone-boundary point k = (1, 0, −0.5): 200 mₑ along c, 15000 along b and over 100000 normal to the bc plane, with a harmonic mean of 580. Their band comes within 0.02 eV of that edge at the zone-boundary point k = (0.5, 0.5, −0.5), where the gap counts as direct. Their density-of-states mass, with all bands and valleys, is 32.4 mₑ. At the edge's own wavevector, the next band lies 1.83 eV higher. Among the states within 0.1 eV of the edge, that vertical distance falls to about 1.50 eV.", "HSE06 puts the valence top at zone-boundary point k = (0.5, 0.5, 0), so the holes' masses may differ from these.", "A check of the slopes at some points suggests that the interpolation makes the holes about 8% too heavy."], "on_the_method": {"known_error": "We have no test on bands as narrow as its electrons' and holes', whose masses depend strongly on the functional, and whose real carriers often hop as small polarons."}}, "run_times": {"this_property": ["r²SCAN single point with band energies (11 atoms, 3×3×3 k-mesh, bands at 50 k-points): 18 s on 4 vCPUs (Intel Xeon).", "r²SCAN single point with band energies, 4 runs (11 atoms, 3×3×3 k-mesh): from 7 s (bands at 79 k-points) to 27 s (bands at 320 k-points) on 16 vCPUs, summing to 70 s.", "BoltzTraP2, band interpolation and Boltzmann transport (11 atoms, 10 bands, 349 irreducible k-points): 9 s on 4 vCPUs (AMD EPYC).", "Together these used 20 vCPU-minutes."]}}